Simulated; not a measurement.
{"formula": "Fr2VTeSe2", "space_group": "C2/m", "property": "effective masses", "method": {"name": "r²SCAN+rVV10 without spin–orbit coupling or phonons, as the bare bands' conductivity masses, averaged over each edge's carriers at 300 K", "program": "The DFT code and BoltzTraP2 26.3.1"}, "notes": ["A carrier's mass is the harmonic mean over directions.", "The distance to the next band is the least at one k-point, among the states within 0.1 eV of the edge.", "The masses are averaged over magnetic domains.", "The moments are held in their order, which a real crystal may have lost at 300 K. Another order, even of nearly the same energy, can halve or double a heavy mass.", "Values are capped at 50 mₑ. A heavier mass is only rough, and the interpolation's noise can make it far too light.", "The remaining notes are on the crystal's structure and ground state.", "Nearly all the compounds of Fr from which the hull is built are copies of like elements' compounds, so a missing competing phase is likelier than usual.", "Without a U, the gap in r²SCAN+rVV10 of a compound with moments on an open d shell can be several times too narrow.", "r²SCAN+rVV10 can choose the wrong magnetic order, or give one to a crystal that really has none."], "caution": "Some of these results are doubtful; see the notes after them.", "values": {"electron_mass_mₑ": 5.6, "electron_masses_by_direction_mₑ": {"at 21° from the normal to the ab plane": 3.1, "at 2° from [10−1]": 6.5, "along b": 16}, "electron_density_of_states_mass_mₑ": 4.3, "effective_density_of_conduction_states_at_300_K_per_cm3": 2.3e+20, "distance_to_the_next_conduction_band_of_its_spin_eV": 0.02, "hole_mass_mₑ": 8.5, "hole_masses_by_direction_mₑ": {"along b": 3.6, "at 2° from c": 16, "at 2° from the normal to the bc plane": "over 50"}, "hole_density_of_states_mass_mₑ": 7.6, "effective_density_of_valence_states_at_300_K_per_cm3": 5.2e+20, "distance_to_the_next_valence_band_of_its_spin_eV": 0.0}, "structure": {"cell": {"a": 14.577, "b": 7.684, "c": 10.603, "beta": 125.24}, "sites": [["Fr", "4i", 0.0733, 0, 0.3542], ["Fr", "4i", 0.2751, 0, 0.1646], ["V", "4i", 0.3996, 0, 0.8441], ["Te", "4i", 0.4, 0, 0.6082], ["Se", "4g", 0, 0.2552, 0], ["Se", "4i", 0.2217, 0, 0.7797]], "relaxed_in": "r²SCAN+rVV10", "starting_structure": "a guess, made by putting other elements into another crystal's structure, with its cell estimated from like compounds, by learned potentials and a fit to DFT's volumes"}, "ground_state": {"method": "r²SCAN+rVV10", "program": "dft", "energy_above_hull_meV_per_atom": 23, "magnetic_order": "antiferromagnetic"}, "notes_on_the_results": {"notes": ["Holes: 3.58 mₑ along b, 15.9 at 2° from c and 88 at 2° from the normal to the bc plane, with a harmonic mean of 8.49. Their density-of-states mass, with all bands and valleys, is 7.58 mₑ. At the edge's own wavevector, the next band of its spin lies 0.15 eV lower. Among the states within 0.1 eV of the edge, that vertical distance falls to zero.", "The gap of these bands, 0.84 eV, is well under HSE06's, 2.01, but HSE06 can overstate the gaps of such compounds, so either may be the nearer.", "The magnetic cell is twice as large as the crystal's primitive cell. That folds the bands, so the next band can be the same one, brought from another wavevector."], "on_the_method": {"known_error": "We have no test on magnets or on bands as narrow as its electrons' and holes', whose masses depend strongly on the functional, and whose real carriers often hop as small polarons."}}, "run_times": {"this_property": ["r²SCAN+rVV10 single point with band energies, 5 runs (24 atoms, 54 k-points, spin-polarised): from 7.6 min (bands at 37 k-points) to 18 min (bands at 320 k-points) on 16 vCPUs (Intel Xeon), summing to 73 min.", "BoltzTraP2, band interpolation and Boltzmann transport (24 atoms, 12 bands, 350 irreducible k-points): 7 s on 4 vCPUs (AMD EPYC).", "Together these used 20 vCPU-hours."]}}